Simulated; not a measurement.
{"material": "Fd-3m Ge(111) on R-3m UO₂F₂(0001)", "family": "junctions of semiconductors and insulators", "design": {"substrate": "UO2F2", "film": "Ge", "fit": 1}, "method": "One abrupt interface between two stoichiometric slabs in vacuum, at 0 K, with the film strained to the substrate. Indices are on the axes of each space group's standard setting. Each crystal was relaxed beforehand in r²SCAN+rVV10 in VASP. The learned potential PET-MAD ranked its faces and endings, and with D3 chose the arrangement, and but for magnetic metals and some other magnets set the film's thinning and inner displacements and each slab's far face, which DFT holds as they are. r²SCAN+rVV10 in our DFT code (PAW, 480 eV, dipole correction) relaxed up to 6 Å on each side of the interface, and the same atoms of each slab alone, for up to three pairs of endings. The values are those of the pair with the highest work of separation less the cost of its two cuts, which is the potential's less what the bare slabs gain in DFT. Band edges are those of the unstrained bulk crystals in HSE06, plus any spin–orbit shift from r²SCAN in VASP, lined up by the atoms' potentials in each slab's middle, and followed to the interface along any field there.", "check_against_measurements": {"summary": "The valence offsets were compared with published measurements on 103 pairs, whatever face was measured, and the conduction offsets on 40, many of them derived from measured gaps. They were 0.91 and 0.93 eV off (root mean square). Half of the valence offsets were within 0.38 eV, but 19 missed by over 1 eV, and the worst by 3.9 eV. Sorted afterwards, those with a face that is said to be made neutral by a partly filled plane, or with a warning of a field, did no better than predicting no change, and those with a gap of over 6 eV were about 1.2 eV off. The work and the dipole are unchecked. About a fifth of the library was added after this comparison: most of its magnets, ordered alloys and semimetals, every crystal of over 24 atoms, and those with Pr, Nd or a noble gas.", "properties": {"valence offset": {"bar": "missed, with a mean error in a change of 0.92 eV, against a bar of 0.35 and 1.76 for predicting no change", "least_change_taken_as_resolved": "0.95 eV"}, "conduction offset": {"bar": "missed, with a mean error in a change of 0.70 eV, against a bar of 0.35 and 1.42 for predicting no change", "least_change_taken_as_resolved": "0.95 eV"}}}, "known_limit": "Our DFT code often warns that a k-mesh, which is shifted off Γ, lacks the crystal's symmetry. For 107 bulk crystals with that warning, the HSE06 gaps were within 0.1 eV of VASP's. Its effect on the slabs is untested.", "warnings": ["Nothing tests how far the two crystals would react in time, or whether this interface could be grown. Other faces, endings or oxygen contents can give very different values."], "caution": "Some of these results are doubtful; see the notes after them.", "substrate": {"formula": "UO2F2", "space_group": "R-3m", "lattice_lengths_A": [4.2, 4.2, 14.822], "face": "(0001)", "cells_in_the_ending": 1, "outer_planes_before_relaxing": "O, UF₂ at 1.8 Å", "on_the_relaxed_bare_face": "each element's outermost atom lies at a depth of 0.0 Å for O, 1.7 Å for F and 1.7 Å for U", "hse06_gap_eV": 4.31, "r2scan_rvv10_gap_without_spin_orbit_coupling_eV": 2.63, "spin_orbit_coupling_included": true}, "film": {"formula": "Ge", "space_group": "Fd-3m", "lattice_lengths_A": [5.658, 5.658, 5.658], "face": "(111)", "cells_in_the_ending": 1, "outer_planes_before_relaxing": "Ge, Ge at 0.8 Å", "note": "The lattice lengths are the unstrained crystal's, and the bare levels the strained film's.", "hse06_gap_eV": 0.67, "r2scan_rvv10_gap_without_spin_orbit_coupling_eV": 0.44, "spin_orbit_coupling_included": true}, "fit": "1 cell of Ge(111) on 1 of UO₂F₂(0001), with [01-1] along [1-210], in 15.3 Å² and 35 atoms; the film is strained by +5.0% and +5.0% in the plane and −2.3% along its normal", "values": {"valence_offset_eV": 3.04, "conduction_offset_eV": -0.59, "shortest_distance_across_A": 1.84, "alignment": "straddling (type I), with the lower conduction edge in Ge and the higher valence edge in Ge"}, "standard_errors": {}, "definitions": {"valence_offset_eV": "The film's valence edge less the substrate's.", "conduction_offset_eV": "The film's conduction edge less the substrate's.", "shortest_distance_across_A": "The shortest distance between an atom of the substrate and one of the film."}, "search": ["the learned potential PET-MAD, with D3's dispersion, relaxed 32 placings, and has a work of separation of 1.09 J/m² for this one", "UO₂F₂ ends, before relaxing and in one cell of its face, in O, UF₂ at 1.8 Å", "Ge ends, before relaxing and in one cell of its face, in Ge, Ge at 0.8 Å", "the far face of Ge, away from the interface, is capped with hydrogen, which the count of atoms includes"], "bonding": "shortest distance across 1.84 Å (Ge–O, the film's atom first); contacts within 1.17 times their covalent radii and 0.7 Å of both atoms' shortest: Ge–O 6.5 per nm² at 1.84 Å", "structure": {"cell_A": [[4.2, 0.0, 0.0], [-2.1, 3.638, 0.0], [0.0, 0.0, 56.0]], "symbols": "O F U F O O F U F O O F U F O O F U F O Ge Ge Ge Ge Ge Ge Ge Ge Ge Ge Ge Ge Ge Ge H", "substrate_atoms": 20, "positions_from_the_learned_potential_A": [[-2.09, 3.62, 7.04], [0.0, 2.41, 8.79], [2.1, 3.63, 8.8], [2.1, 1.2, 8.83], [-2.09, 3.63, 10.55], [-0.0, 2.42, 12.04], [2.1, 1.21, 13.77], [-0.0, 2.42, 13.8], [4.2, 0.0, 13.83], [0.0, 2.42, 15.56], [2.1, 1.21, 16.98], [4.2, 0.0, 18.71], [2.1, 1.21, 18.74], [-0.0, 2.42, 18.77], [2.1, 1.22, 20.5], [0.0, 0.01, 22.01], [-0.0, 2.44, 23.85], [0.0, 0.02, 23.77], [2.1, 1.23, 23.9], [0.01, 0.03, 25.72], [2.11, 1.24, 47.41], [0.01, 0.03, 46.71], [0.01, 0.03, 44.25], [0.01, 2.45, 43.5], [0.01, 2.45, 41.05], [2.11, 1.24, 40.31], [2.11, 1.24, 37.86], [0.01, 0.03, 37.12], [0.01, 0.03, 34.67], [0.01, 2.45, 33.93], [0.01, 2.45, 31.47], [2.11, 1.24, 30.73], [2.11, 1.24, 28.27], [0.01, 0.03, 27.58], [2.11, 1.24, 48.96]], "relaxed_positions_A": [[-2.09, 3.62, 7.04], [0.0, 2.41, 8.79], [2.1, 3.63, 8.8], [2.1, 1.2, 8.83], [-2.09, 3.63, 10.55], [0.0, 2.42, 12.04], [2.1, 1.21, 13.77], [0.0, 2.42, 13.8], [4.2, 0.0, 13.83], [0.0, 2.42, 15.56], [2.1, 1.21, 16.98], [4.2, 0.0, 18.71], [2.1, 1.21, 18.74], [0.0, 2.42, 18.77], [2.1, 1.21, 20.49], [0.0, 0.0, 22.03], [0.01, 2.43, 23.85], [0.01, 0.01, 23.78], [2.1, 1.22, 23.9], [0.01, 0.01, 25.74], [2.1, 1.24, 47.38], [0.0, 0.03, 46.67], [0.0, 0.03, 44.22], [0.0, 2.46, 43.47], [0.0, 2.45, 41.02], [2.1, 1.24, 40.28], [2.1, 1.24, 37.83], [0.0, 0.03, 37.09], [0.0, 0.03, 34.63], [0.0, 2.45, 33.89], [0.0, 2.45, 31.44], [2.11, 1.23, 30.69], [2.11, 1.23, 28.23], [0.01, 0.02, 27.58], [2.1, 1.24, 48.92]], "largest_force_eV_per_A": 0.045}, "notes_on_the_results": {"warnings": ["Alone, the slab of Ge has states deep in its gap, as a face that isn't fully reconstructed does. Its bare levels, the dipole and the work may therefore be far from a real surface's, and so may the line-up where the crystals hardly bond.", "The joined cell has next to no gap in r²SCAN, so the offsets depend on how the states there are filled."]}, "run_times": ["structure search with the learned potential PET-MAD and D3 (35 atoms): 114 s on 16 vCPUs (AMD EPYC).", "r²SCAN+rVV10 potentials and edges of a bulk crystal in our DFT code (5 atoms): 5 s on 16 vCPUs (AMD EPYC).", "HSE06 band edges of a bulk crystal in our DFT code (5 atoms): 25 s on 16 vCPUs (AMD EPYC).", "r²SCAN+rVV10 potentials and edges of a bulk crystal in our DFT code (2 atoms): 3 s on 16 vCPUs (AMD EPYC).", "HSE06 band edges of a bulk crystal in our DFT code (2 atoms): 4 s on 16 vCPUs (AMD EPYC).", "r²SCAN+rVV10 relaxation of a slab in our DFT code, 2 runs (20 to 35 atoms): 58 to 617 s each on 16 vCPUs (AMD EPYC, Intel Xeon).", "r²SCAN+rVV10 single point of a slab in our DFT code, 2 runs (20 to 35 atoms): 40 to 160 s each on 16 vCPUs (AMD EPYC, Intel Xeon).", "r²SCAN+rVV10 relaxation of a slab in our DFT code (15 atoms): 22 s on 16 vCPUs (AMD EPYC).", "r²SCAN+rVV10 single point of a slab in our DFT code (15 atoms): 25 s on 16 vCPUs (Intel Xeon)."]}